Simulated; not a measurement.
{"formula": "RaSr2P2", "space_group": "P-3m1", "property": "effective masses", "method": {"name": "r²SCAN+rVV10 without spin–orbit coupling or phonons, as the bare bands' conductivity masses, averaged over each edge's carriers at 300 K", "program": "The DFT code and BoltzTraP2 26.3.1", "known_error": "In our tests against HSE06 with spin–orbit coupling, r²SCAN's mean masses were 8% off for the electrons of 12 semiconductors and 13% off for the holes of nine, which were mostly too light."}, "notes": ["A carrier's mass is the harmonic mean over directions.", "The distance to the next band is the least at one k-point, among the states within 0.1 eV of the edge.", "Spin–orbit coupling on its heavy atoms can change the masses markedly.", "The remaining notes are on the crystal's structure and ground state.", "Nearly all the compounds of Ra from which the hull is built are copies of like elements' compounds, so a missing competing phase is likelier than usual.", "The gap in r²SCAN+rVV10 is typically 20 to 30% too narrow, by our tests."], "structure": {"cell": {"a": 5.024, "c": 8.044}, "sites": [["Ra", "1a", 0, 0, 0], ["Sr", "2d", "1/3", "2/3", 0.3556], ["P", "2d", "1/3", "2/3", 0.7481]], "relaxed_in": "r²SCAN+rVV10", "starting_structure": "a guess, made by putting other elements into another crystal's structure, with its cell estimated from like compounds, by learned potentials and a fit to DFT's volumes"}, "values": {"electron_mass_mₑ": 0.73, "electron_masses_by_direction_mₑ": {"in the ab plane": 0.8, "along c": 0.63}, "electron_density_of_states_mass_mₑ": 1.6, "effective_density_of_conduction_states_at_300_K_per_cm3": 4.9e+19, "conduction_bottom_at": "M", "distance_to_the_next_conduction_band_eV": 1.21, "hole_mass_mₑ": 1.4, "hole_masses_by_direction_mₑ": {"in the ab plane": 1.2, "along c": 2.3}, "hole_density_of_states_mass_mₑ": 3.6, "effective_density_of_valence_states_at_300_K_per_cm3": 1.7e+20, "valence_top_at": "M", "distance_to_the_next_valence_band_eV": 0.06}, "ground_state": {"method": "r²SCAN+rVV10", "program": "dft", "energy_above_hull_meV_per_atom": 0, "magnetic_order": "none"}, "run_times": {"this_property": ["r²SCAN+rVV10 single point with band energies (5 atoms, 75 k-points, bands at 40 k-points): 16 s on 4 vCPUs (Intel Xeon).", "r²SCAN+rVV10 single point with band energies, 4 runs (5 atoms, 75 k-points): from 4 s (bands at 235 k-points) to 13 s (bands at 320 k-points) on 16 vCPUs, summing to 31 s.", "BoltzTraP2, band interpolation and Boltzmann transport (5 atoms, 5 bands, 508 irreducible k-points): 5 s on 4 vCPUs (AMD EPYC).", "Together these used 9.7 vCPU-minutes."]}}